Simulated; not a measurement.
{"material": "amorphous Ta₄₀Si₃₅Y₂₅ oxynitride with 29% N", "family": "silicate, aluminate and oxynitride glasses", "design": {"Al": 0, "Mg": 0, "Sr": 0, "La": 0, "Y": 25, "Sc": 0, "Ta": 40, "Ti": 0, "nitrogen": 29}, "nominal_atomic_percent": {"Ta": 14.22, "Si": 12.45, "Y": 8.89, "O": 45.75, "N": 18.69}, "method": "One small cell of this glass, which a learned potential quenched from the melt. r²SCAN in the DFT code relaxed the atoms without spin, in a cell whose volume the potential had set, and HSE06 was run on the result. A gap lies between a cell's highest filled and lowest empty levels at Γ, so tail and defect states count. The formation energy is from the elements' crystals and O₂ and N₂ molecules, with no correction. The quench is many orders of magnitude faster than any real melt's, and the glass has no hydrogen or pores, so a deposited film may be denser or lighter. This composition may crystallise, unmix or lose nitrogen when it is really melted.", "check_against_measurements": "None of these values has been checked against measurements.", "atoms_in_the_cell": {"N": 16, "O": 36, "Si": 11, "Ta": 11, "Y": 7}, "shows_crystalline_order": false, "formation_energy_ev_per_atom": -2.502, "r2scan_gap_ev": 2.81, "hse06_gap_ev": 3.654, "relaxation": {"converged": true, "steps": 9, "energy_change_ev": -0.351, "largest_force_left_ev_per_angstrom": 0.039}, "structure_from_the_learned_potential": {"cubic_cell_side_angstrom": 10.347, "positions_angstrom": {"N": [[10.323, 10.036, 3.981], [5.522, 5.768, 8.993], [8.748, 9.349, 6.127], [1.064, 3.877, 1.126], [2.087, 0.05, 5.546], [6.915, 5.101, 6.191], [6.073, 1.354, 2.029], [3.604, 3.004, 1.738], [3.619, 0.951, 7.805], [2.185, 2.84, 4.654], [8.357, 7.084, 7.91], [3.703, 3.341, 6.86], [4.539, 1.228, 10.13], [10.209, 4.01, 3.678], [1.799, 1.662, 9.976], [2.854, 7.927, 3.711]], "O": [[8.36, 9.269, 1.978], [0.65, 8.84, 7.191], [6.341, 2.921, 8.085], [8.71, 4.06, 1.522], [7.476, 9.809, 8.43], [0.616, 5.787, 9.299], [7.964, 4.834, 9.591], [9.937, 3.121, 9.13], [7.47, 3.831, 3.886], [9.974, 8.573, 9.846], [0.146, 6.144, 1.612], [2.379, 6.576, 5.981], [9.582, 0.979, 0.276], [7.333, 1.406, 6.365], [4.728, 2.247, 4.345], [5.776, 3.489, 0.187], [2.145, 5.349, 3.403], [5.479, 9.063, 2.26], [1.122, 9.553, 1.765], [10.02, 2.028, 5.63], [3.159, 3.859, 9.517], [7.017, 6.598, 3.885], [2.586, 9.416, 9.419], [5.251, 8.352, 9.727], [0.301, 7.143, 4.288], [6.28, 5.91, 1.203], [5.022, 5.0, 3.988], [10.153, 0.777, 8.027], [6.946, 9.72, 4.383], [4.939, 0.154, 5.608], [3.482, 0.301, 3.151], [3.608, 6.795, 0.739], [5.842, 8.144, 6.717], [3.136, 6.96, 8.581], [0.476, 4.275, 6.414], [8.92, 1.756, 2.829]], "Si": [[5.054, 2.266, 1.059], [0.153, 1.576, 9.414], [1.856, 6.765, 4.449], [6.453, 4.995, 10.258], [6.66, 5.129, 4.511], [8.763, 3.375, 2.979], [0.763, 4.889, 2.49], [3.073, 0.602, 9.422], [0.585, 3.326, 5.102], [4.415, 6.967, 9.648], [2.387, 3.112, 0.448]], "Ta": [[9.817, 4.695, 10.336], [9.199, 8.766, 8.159], [3.635, 3.602, 3.625], [6.88, 9.988, 6.405], [1.995, 9.606, 3.589], [3.494, 1.558, 5.899], [0.089, 0.107, 5.956], [4.583, 2.741, 8.468], [5.442, 0.24, 3.449], [9.69, 0.166, 2.053], [6.64, 6.543, 7.445]], "Y": [[6.402, 9.874, 0.296], [4.971, 6.973, 2.537], [8.661, 8.149, 4.033], [1.45, 7.701, 0.207], [8.231, 3.238, 7.096], [2.118, 5.075, 7.644], [2.867, 8.71, 7.184]]}}, "structure_relaxed_by_dft": {"cubic_cell_side_angstrom": 10.347, "positions_angstrom": {"N": [[10.327, 10.057, 3.994], [5.516, 5.79, 9.015], [8.748, 9.357, 6.107], [1.072, 3.869, 1.147], [2.068, 0.074, 5.587], [6.897, 5.089, 6.197], [6.07, 1.315, 2.008], [3.621, 3.006, 1.747], [3.65, 0.912, 7.799], [2.189, 2.822, 4.647], [8.346, 7.03, 7.892], [3.715, 3.306, 6.842], [4.559, 1.229, 10.115], [10.195, 4.036, 3.694], [1.84, 1.652, 9.987], [2.818, 7.946, 3.742]], "O": [[8.389, 9.282, 1.979], [0.618, 8.812, 7.171], [6.344, 2.856, 8.12], [8.697, 4.055, 1.524], [7.484, 9.783, 8.389], [0.6, 5.802, 9.312], [7.963, 4.842, 9.58], [9.987, 3.135, 9.193], [7.455, 3.851, 3.882], [9.927, 8.554, 9.814], [0.115, 6.097, 1.582], [2.37, 6.553, 5.979], [9.662, 0.963, 0.312], [7.394, 1.436, 6.333], [4.761, 2.287, 4.323], [5.786, 3.501, 0.208], [2.134, 5.367, 3.403], [5.486, 9.037, 2.235], [1.123, 9.566, 1.778], [10.019, 2.043, 5.596], [3.156, 3.874, 9.529], [7.005, 6.608, 3.902], [2.544, 9.416, 9.396], [5.233, 8.368, 9.675], [0.259, 7.08, 4.302], [6.316, 5.904, 1.22], [5.006, 5.019, 3.982], [10.249, 0.827, 8.018], [6.953, 9.712, 4.37], [4.974, 0.196, 5.548], [3.505, 0.311, 3.158], [3.607, 6.823, 0.737], [5.855, 8.113, 6.699], [3.125, 6.973, 8.567], [0.504, 4.261, 6.421], [8.899, 1.778, 2.842]], "Si": [[5.068, 2.272, 1.056], [0.194, 1.571, 9.431], [1.821, 6.755, 4.464], [6.453, 5.004, 10.259], [6.639, 5.139, 4.518], [8.751, 3.394, 2.991], [0.768, 4.88, 2.499], [3.09, 0.587, 9.417], [0.595, 3.333, 5.098], [4.388, 6.984, 9.644], [2.388, 3.109, 0.464]], "Ta": [[9.805, 4.708, 0.018], [9.163, 8.689, 8.132], [3.642, 3.569, 3.639], [6.905, 10.044, 6.387], [2.006, 9.636, 3.583], [3.496, 1.539, 5.909], [0.067, 0.143, 5.955], [4.562, 2.761, 8.476], [5.468, 0.192, 3.411], [9.698, 0.193, 2.097], [6.597, 6.551, 7.44]], "Y": [[6.376, 9.855, 0.256], [4.976, 6.922, 2.538], [8.675, 8.136, 4.07], [1.413, 7.71, 0.205], [8.195, 3.302, 7.121], [2.113, 5.07, 7.664], [2.811, 8.731, 7.183]]}}, "run_times": ["a learned potential's quench at 7 K/ps in LAMMPS, 4 melts to a run, 4 runs (402 atoms): 5,306 to 5,420 s each on 4 vCPUs (AMD EPYC).", "a learned potential's quench of 6 small cells in LAMMPS (82 atoms): 229 s on 4 vCPUs (AMD EPYC).", "r²SCAN relaxation, 6 runs (81 to 82 atoms): 53 to 113 s each on 16 vCPUs (AMD EPYC, Intel Xeon).", "r²SCAN single point, 6 runs (81 to 82 atoms): 9 to 17 s each on 16 vCPUs (AMD EPYC, Intel Xeon).", "HSE06 single point, 6 runs (81 to 82 atoms): 26 to 46 s each on 16 vCPUs (Intel Xeon)."]}